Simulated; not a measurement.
{"property": "wetting of a surface by a metal: the energies of its first pseudomorphic layers", "metal": "Au", "substrate": "Ag(100)", "series": ["Whole layers on Ag(100), by the metal", "Whole layers of Au, by the substrate"], "slab": "The slab was cut from the bulk crystal, and its lowest 2 atoms are held. Its cell has 9 atoms.", "method": "Plane-wave PAW DFT, with a dipole correction, a 17×17 k-mesh and 0.15 eV of Gaussian smearing, from which the energies are extrapolated to none. r²SCAN+rVV10 (cutoff 450 eV) chose the structures. PBEsol (420 eV), rev-vdW-DF2 (420 eV) and RPBE (420 eV) relaxed those again wherever they give a value, with no wider search. Each of these has its own lattice constant. In the DFT code each final energy had a search for lower electronic states with collinear spins, which doesn't try every magnetic order. There is no spin–orbit, zero-point or thermal term, and no vibrations were calculated. The free atom is in each method's lowest state, which needn't be the real atom's.", "search": "Each layer has one atom in the face's smallest cell. It was relaxed from each deep hollow of the best stack so far. Each method then relaxed the best again from a shifted start with no symmetry, while the other places may be saddles. The buried layer began as the first, with its atom and the substrate's top one swapped. The face's smallest cell allows nothing with a longer period, such as a slightly denser or looser layer, a dislocation, a ripple, or an alloy or antiferromagnetic order within a layer, any of which could lie lower. The clean face is unreconstructed too, which favours wetting where the real one reconstructs.", "definitions": "A layer's energy is the best stack's with it less the best without it, for each atom, over the unstrained bulk metal. If the first is negative, a whole layer is lower than large islands on this bare surface, so the metal wets it in equilibrium. If it's positive, this pseudomorphic layer alone doesn't wet.", "known_errors": "This method missed our own mark against measurements. In r²SCAN+rVV10 the first layer's sign gave the observed growth in 29 of 35 pairs, and wrongly said 'wets' in 1 and 'does not wet' in 5, while guessing that metals alone are wetted gets 29. Most of the latter misses are cobalt's. Real growth needn't be in equilibrium, and no nitride or carbide was among those pairs. On twelve of their own faces, metals' layers, which should be zero, were within 0.04 eV of it (about 1% of their cohesive energies). The smallest cell can hold a layer that isn't stable. Growing a stack layer by layer can miss a lower one. ", "layers'_energies_over_the_bulk_metal_eV": {"layer 1": {"r²SCAN+rVV10": -0.11, "PBEsol": -0.09, "rev-vdW-DF2": -0.09, "RPBE": -0.1}, "layer 2": {"r²SCAN+rVV10": 0.06, "PBEsol": 0.05, "rev-vdW-DF2": 0.05, "RPBE": 0.05}, "layer 3": {"r²SCAN+rVV10": 0.02, "PBEsol": 0.02, "rev-vdW-DF2": 0.02, "RPBE": 0.02}}, "agreement_on_the_sign": {"layer 1": "all 4 methods agree", "layer 2": "all 4 methods agree", "layer 3": "too close to tell, as a value is within 0.04 eV of zero"}, "first_layer's_change_of_the_surface_energy_J_per_m2": {"r²SCAN+rVV10": -0.21, "PBEsol": -0.17, "rev-vdW-DF2": -0.17, "RPBE": -0.19}, "first_layer's_binding_against_free_atoms_eV": {"r²SCAN+rVV10": 3.93, "PBEsol": 3.82, "rev-vdW-DF2": 3.46, "RPBE": 2.56}, "first_layer_buried_under_the_substrate's_top_layer_over_lying_on_it_eV": {"r²SCAN+rVV10": -0.02, "PBEsol": -0.01, "rev-vdW-DF2": -0.01, "RPBE": 0.0}, "free_atom's_unpaired_electrons": {"r²SCAN+rVV10": 1.0, "PBEsol": 1.0, "rev-vdW-DF2": 1.0, "RPBE": 1.0}, "bulk_metal_cohesive_energy_eV": {"r²SCAN+rVV10": 3.82, "PBEsol": 3.73, "rev-vdW-DF2": 3.37, "RPBE": 2.46}, "in_r²SCAN+rVV10": {"surface_cell_ang": [[2.883, 0.0], [0.0, 2.883]], "bulk_metal": "fcc, with a = 4.101 Å", "principal_strains_of_the_layers_percent": {"against its own fcc (100)": [-0.6, -0.6]}, "clean_slab": {"work_function_eV": 4.29}, "with 1 layer": {"neighbours_beneath_from_the_first_layer_up": ["4 Ag at 2.87 Å, and straight above Ag at a depth of 4.06 Å"], "bader_charges_from_the_first_layer_up_e": [-0.15], "Hirshfeld_moments_from_the_first_layer_up_muB": [0.0], "top_layer's_d_band_centre_within_-10_to_8_eV_of_the_Fermi_level_eV": -3.58, "work_function_eV": 5.05, "atoms_ang": ["Ag 0.000 0.000 2.000", "Ag 1.441 1.441 4.038", "Ag 0.000 0.000 6.083", "Ag 1.441 1.441 8.128", "Ag 0.000 0.000 10.169", "Ag 1.441 1.441 12.208", "Ag 0.000 0.000 14.249", "Ag 1.441 1.441 16.295", "Ag 0.000 0.000 18.337", "Au 1.441 1.441 20.356"]}, "with 2 layers": {"neighbours_beneath_from_the_first_layer_up": ["1 Ag at 2.88 Å and 3 Ag at 2.89 Å, and straight above Ag at a depth of 4.08 Å", "4 Au at 2.90 Å, and straight above Ag at a depth of 4.10 Å"], "bader_charges_from_the_first_layer_up_e": [-0.08, -0.05], "Hirshfeld_moments_from_the_first_layer_up_muB": [0.0, 0.0], "top_layer's_d_band_centre_within_-10_to_8_eV_of_the_Fermi_level_eV": -3.49, "work_function_eV": 5.21, "atoms_ang": ["Ag 0.000 0.000 2.000", "Ag 1.441 1.441 4.038", "Ag -0.004 -0.004 6.083", "Ag 1.434 1.434 8.127", "Ag -0.011 -0.011 10.167", "Ag 1.428 1.428 12.207", "Ag -0.016 -0.016 14.246", "Ag 1.423 1.423 16.287", "Ag -0.020 -0.020 18.330", "Au 1.420 1.420 20.371", "Au 2.861 2.861 22.434"]}, "with 3 layers": {"neighbours_beneath_from_the_first_layer_up": ["4 Ag at 2.89 Å, and straight above Ag at a depth of 4.09 Å", "4 Au at 2.92 Å, and straight above Ag at a depth of 4.14 Å", "4 Au at 2.89 Å, and straight above Au at a depth of 4.13 Å"], "bader_charges_from_the_first_layer_up_e": [-0.11, 0.03, -0.04], "Hirshfeld_moments_from_the_first_layer_up_muB": [0.0, 0.0, 0.0], "top_layer's_d_band_centre_within_-10_to_8_eV_of_the_Fermi_level_eV": -3.52, "work_function_eV": 5.2, "atoms_ang": ["Ag 0.000 0.000 2.000", "Ag 1.441 1.441 4.038", "Ag 0.004 0.004 6.088", "Ag 1.449 1.449 8.135", "Ag 0.010 0.010 10.179", "Ag 1.455 1.455 12.221", "Ag 0.016 0.016 14.262", "Ag 1.460 1.460 16.306", "Ag 0.020 0.020 18.348", "Au 1.462 1.462 20.400", "Au 2.905 2.905 22.485", "Au 4.346 4.346 24.534"]}, "with the buried layer": {"top_atoms_ang": ["Ag 0.000 0.000 14.254", "Ag 1.441 1.441 16.297", "Au 0.000 0.000 18.361", "Ag 1.441 1.441 20.383"]}}, "run_times": ["r²SCAN+rVV10 relaxation of a bulk metal in the DFT code, 2 runs (1 atoms): 8 s each on 8 vCPUs (AMD EPYC).", "r²SCAN+rVV10 relaxation of a clean slab (9 atoms): 79 s on 16 vCPUs (AMD EPYC).", "r²SCAN+rVV10 relaxation of whole layers, with the search for lower states, in the DFT code, 4 runs (10 to 12 atoms): 93 to 394 s each on 8 vCPUs (AMD EPYC).", "r²SCAN+rVV10 relaxation of whole layers from a shifted start, with no symmetry, in the DFT code, 8 runs (10 to 12 atoms): 58 to 178 s each on 8 vCPUs (AMD EPYC).", "PBEsol relaxation of a bulk metal in the DFT code, 2 runs (1 atoms): 7 to 8 s each on 8 vCPUs (AMD EPYC).", "PBEsol relaxation of a clean slab (9 atoms): 8 s on 16 vCPUs (AMD EPYC).", "PBEsol relaxation of whole layers, with the search for lower states, in the DFT code, 4 runs (10 to 12 atoms): 55 to 97 s each on 8 vCPUs (AMD EPYC).", "PBEsol relaxation of whole layers from a shifted start, with no symmetry, in the DFT code, 4 runs (10 to 12 atoms): 40 to 99 s each on 8 vCPUs (AMD EPYC).", "rev-vdW-DF2 relaxation of a bulk metal in the DFT code, 2 runs (1 atoms): 6 to 7 s each on 8 vCPUs (AMD EPYC).", "rev-vdW-DF2 relaxation of a clean slab (9 atoms): 9 s on 16 vCPUs (AMD EPYC).", "rev-vdW-DF2 relaxation of whole layers, with the search for lower states, in the DFT code, 4 runs (10 to 12 atoms): 55 to 167 s each on 8 vCPUs (AMD EPYC).", "rev-vdW-DF2 relaxation of whole layers from a shifted start, with no symmetry, in the DFT code, 4 runs (10 to 12 atoms): 40 to 94 s each on 8 vCPUs (AMD EPYC).", "RPBE relaxation of a bulk metal in the DFT code, 2 runs (1 atoms): 7 to 8 s each on 8 vCPUs (AMD EPYC).", "RPBE relaxation of a clean slab (9 atoms): 9 s on 16 vCPUs (AMD EPYC).", "RPBE relaxation of whole layers, with the search for lower states, in the DFT code, 4 runs (10 to 12 atoms): 68 to 145 s each on 8 vCPUs (AMD EPYC).", "RPBE relaxation of whole layers from a shifted start, with no symmetry, in the DFT code, 4 runs (10 to 12 atoms): 91 to 136 s each on 8 vCPUs (AMD EPYC).", "r²SCAN+rVV10 single point of a clean slab, with the search for lower states, in the DFT code (9 atoms): 64 s on 16 vCPUs (AMD EPYC).", "r²SCAN+rVV10 states of a free atom in the DFT code (1 atoms): 21 s on 8 vCPUs (AMD EPYC).", "PBEsol single point of a clean slab, with the search for lower states, in the DFT code (9 atoms): 35 s on 16 vCPUs (AMD EPYC).", "PBEsol states of a free atom in the DFT code (1 atoms): 10 s on 8 vCPUs (AMD EPYC).", "rev-vdW-DF2 single point of a clean slab, with the search for lower states, in the DFT code (9 atoms): 39 s on 16 vCPUs (AMD EPYC).", "rev-vdW-DF2 states of a free atom in the DFT code (1 atoms): 17 s on 8 vCPUs (AMD EPYC).", "RPBE single point of a clean slab, with the search for lower states, in the DFT code (9 atoms): 39 s on 16 vCPUs (AMD EPYC).", "RPBE states of a free atom in the DFT code (1 atoms): 9 s on 8 vCPUs (AMD EPYC)."]}